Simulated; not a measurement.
{"formula": "K2MgPd2O6", "space_group": "C2/m", "property": "Bader charges", "method": {"name": "r²SCAN, with Bader's analysis of the density", "program": "our DFT code", "known_error": "In our tests on over 100 crystals, our DFT code's and VASP's mean charges of an element differed by 0.01 e in the median, and by about 0.3 e at most, in perchlorates, where our DFT code's match a calculation with all the electrons."}, "notes": ["A Bader charge is not an oxidation state: in a salt it's usually smaller, and in an alloy it also counts how the atoms share the space.", "Our own script averages the atoms' charges, and gives any maximum of the density on a bond between two like atoms of a non-metal or metalloid to those atoms.", "The remaining notes are on the crystal's structure and ground state.", "In our tests on compounds of Rh, Ir, Pd, Pt or Au with oxygen or a halogen, the gap in r²SCAN was typically 30 to 50% narrower than HSE06's, which may itself be too wide."], "values": {"mean_charges_e": {"K": 0.85, "Mg": 1.75, "Pd": 1.44, "O": -1.06}, "mean_basin_volumes_Å3": {"K": 17.9, "Mg": 4.6, "Pd": 11.3, "O": 13.7}}, "structure": {"cell": {"a": 5.273, "b": 9.204, "c": 6.347, "beta": 105.85}, "sites": [["K", "4g", 0, 0.1651, 0], ["Mg", "2c", 0, 0, 0.5], ["Pd", "4h", 0, 0.334, 0.5], ["O", "4i", 0.2858, 0, 0.3299], ["O", "8j", 0.2253, 0.1716, 0.6689]], "relaxed_in": "r²SCAN", "starting_structure": "a guess, made by putting other elements into another crystal's structure, and relaxing or resizing it with learned potentials"}, "ground_state": {"method": "r²SCAN", "program": "our DFT code", "energy_above_hull_meV_per_atom": 0, "magnetic_order": "none"}, "run_times": {"this_property": ["Our DFT code, r²SCAN single point with Bader charges (11 atoms, 240 k-points): 26 s on 4 vCPUs (Intel Xeon)."]}}